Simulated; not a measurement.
{"formula": "RaLaCl4", "space_group": "C2/c", "property": "Bader charges", "method": {"name": "r²SCAN+rVV10, with Bader's analysis of the density", "program": "our DFT code", "known_error": "In our tests on over 100 crystals, our DFT code's and VASP's mean charges of an element differed by 0.01 e in the median, and by about 0.3 e at most, in perchlorates, where our DFT code's match a calculation with all the electrons."}, "notes": ["A Bader charge is not an oxidation state: in a salt it's usually smaller, and in an alloy it also counts how the atoms share the space.", "Our own script averages the atoms' charges, and gives any maximum of the density on a bond between two like atoms of a non-metal or metalloid to those atoms.", "Electrons between the atoms, as in an electride, count as an atom's unless the density has a maximum there.", "The values leave out spin–orbit coupling.", "The remaining notes are on the crystal's structure and ground state.", "Nearly all the compounds of Ra from which the hull is built are copies of like elements' compounds, so a missing competing phase is likelier than usual."], "caution": "The crystal's structure or ground state is in some doubt; see the notes after the results.", "values": {"mean_charges_e": {"Ra": 1.65, "La": 1.55, "Cl": -0.8}, "mean_basin_volumes_Å3": {"Ra": 30.4, "La": 21.9, "Cl": 31.5}}, "structure": {"cell": {"a": 9.418, "b": 13.52, "c": 6.826, "beta": 122.11}, "sites": [["Ra", "4e", 0, 0.1376, 0.25], ["La", "4e", 0, 0.5034, 0.25], ["Cl", "8f", 0.111, 0.3296, 0.576], ["Cl", "8f", 0.2083, 0.0611, 0.7806]], "relaxed_in": "r²SCAN+rVV10", "starting_structure": "a guess, made by putting other elements into another crystal's structure, with its cell estimated from like compounds, by learned potentials and a fit to DFT's volumes"}, "ground_state": {"method": "r²SCAN+rVV10", "program": "our DFT code", "energy_above_hull_meV_per_atom": 29, "magnetic_order": "none"}, "notes_on_the_results": {"notes": ["The basins leave out 3% of the cell, where the density is under 0.001 electrons per bohr³.", "The remaining notes are on the crystal's structure and ground state.", "The ground state's bands, in r²SCAN+rVV10, touch or overlap only slightly, and that functional can close a real gap."]}, "run_times": {"this_property": ["Our DFT code, r²SCAN+rVV10 single point with Bader charges (12 atoms, 240 k-points, spin-polarised): 96 s on 16 vCPUs (Intel Xeon)."]}}